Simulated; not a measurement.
{"material": "amorphous Sb₂₂Si₁₃Ge₁₂Se₃₂.₉S₂₀.₁", "family": "chalcogenide glasses", "design": {"Ge": 12, "As": 0, "Sb": 22, "Si": 13, "Ga": 0, "chalcogens": {"Se": 62, "S": 38}}, "nominal_atomic_percent": {"Sb": 22, "Si": 13, "Ge": 12, "Se": 32.86, "S": 20.14}, "method": "One small cell of this glass, which a learned potential quenched from the melt. r²SCAN-D3 in the DFT code relaxed the atoms without spin, in a cell whose volume the potential had set, and HSE06 was run on the result. A gap lies between a cell's highest filled and lowest empty levels at Γ. The gap without tail states leaves about four orbitals per hundred atoms out of each band. The formation energy is from the elements' crystals, with no correction. The quench is many orders of magnitude faster than any real melt's, and the glass has no hydrogen or pores, so a deposited film may be denser or lighter. This composition may crystallise or unmix when it is really melted. In tests r²SCAN-D3 lowered the potential's resting cells by 20 to 75 meV/atom, so the potential's structures are approximate.", "check_against_measurements": "None of these values has been checked against measurements.", "atoms_in_the_cell": {"Ge": 10, "S": 17, "Sb": 18, "Se": 27, "Si": 11}, "shows_crystalline_order": false, "formation_energy_ev_per_atom": -0.259, "r2scan_gap_ev": 1.068, "r2scan_gap_without_tail_states_ev": 1.729, "hse06_gap_ev": 1.388, "hse06_gap_without_tail_states_ev": 2.13, "relaxation": {"converged": true, "steps": 35, "energy_change_ev": -2.444, "largest_force_left_ev_per_angstrom": 0.045}, "structure_from_the_learned_potential": {"cubic_cell_side_angstrom": 13.513, "positions_angstrom": {"Ge": [[6.713, 5.976, 5.221], [2.592, 3.014, 6.722], [5.819, 9.39, 3.224], [8.518, 12.448, 3.035], [1.883, 12.69, 0.914], [4.156, 8.266, 4.68], [5.025, 3.829, 0.067], [12.521, 1.709, 6.657], [11.476, 5.188, 0.394], [0.801, 6.719, 1.655]], "S": [[2.639, 4.977, 10.835], [3.593, 13.238, 6.621], [12.136, 0.955, 11.554], [6.274, 1.151, 8.402], [0.144, 0.078, 5.349], [8.501, 6.453, 6.681], [3.471, 13.138, 9.912], [13.117, 7.137, 5.839], [2.837, 3.78, 0.686], [1.012, 1.004, 1.9], [3.995, 1.519, 3.151], [12.118, 10.464, 5.705], [2.539, 5.854, 7.446], [13.482, 8.679, 2.843], [5.433, 7.584, 6.362], [0.901, 7.909, 10.084], [7.47, 9.317, 11.688]], "Sb": [[8.872, 9.305, 4.828], [3.352, 7.974, 0.04], [6.424, 2.03, 12.103], [4.749, 2.544, 9.794], [8.223, 4.3, 11.84], [4.898, 10.306, 0.889], [8.257, 8.207, 9.663], [10.028, 10.306, 2.347], [2.79, 9.243, 10.991], [12.58, 11.185, 3.402], [10.271, 4.949, 5.969], [10.792, 7.323, 10.82], [9.915, 11.303, 12.6], [9.642, 10.67, 8.714], [8.714, 12.801, 10.472], [6.262, 11.374, 11.035], [11.656, 10.096, 10.662], [11.786, 13.255, 0.145]], "Se": [[2.346, 9.51, 5.623], [3.534, 0.356, 13.159], [5.958, 11.006, 8.421], [10.096, 0.479, 4.039], [12.568, 5.168, 2.474], [7.091, 0.192, 1.486], [4.533, 7.953, 9.582], [6.073, 4.793, 9.37], [9.256, 2.777, 6.987], [2.987, 11.211, 2.394], [6.931, 11.147, 4.616], [6.648, 1.591, 4.937], [12.952, 4.417, 12.21], [6.382, 3.958, 2.033], [5.367, 6.224, 12.796], [9.935, 3.316, 10.146], [9.273, 4.13, 3.699], [11.262, 13.307, 7.871], [0.835, 11.468, 8.285], [9.948, 3.225, 0.281], [0.734, 3.727, 5.235], [13.052, 5.036, 8.715], [7.55, 7.671, 3.229], [1.052, 1.799, 8.432], [10.36, 7.234, 13.394], [0.243, 11.593, 13.169], [2.646, 6.509, 3.699]], "Si": [[4.933, 13.015, 8.292], [1.518, 6.035, 9.352], [2.925, 1.782, 1.326], [0.545, 5.445, 6.709], [8.832, 2.208, 4.831], [4.564, 5.964, 10.633], [2.171, 13.315, 8.221], [1.094, 7.982, 4.533], [6.067, 1.817, 2.745], [12.84, 12.197, 6.706], [11.291, 2.872, 11.917]]}}, "structure_relaxed_by_dft": {"cubic_cell_side_angstrom": 13.513, "positions_angstrom": {"Ge": [[7.102, 5.962, 5.279], [2.905, 3.145, 6.813], [5.587, 9.068, 3.099], [8.387, 12.279, 3.258], [1.776, 12.61, 1.046], [4.416, 7.532, 4.801], [5.253, 3.808, 13.456], [12.706, 1.77, 6.739], [11.116, 5.324, 0.455], [0.045, 7.248, 1.437]], "S": [[2.614, 5.078, 10.806], [3.648, 13.382, 6.521], [12.048, 1.138, 11.49], [6.39, 1.168, 8.434], [0.26, 0.093, 5.439], [9.196, 6.515, 6.217], [3.602, 13.175, 9.785], [13.226, 7.119, 5.693], [3.023, 3.626, 0.553], [1.088, 1.034, 1.963], [4.174, 1.245, 2.958], [12.045, 10.544, 5.897], [2.67, 5.793, 7.38], [0.062, 9.202, 2.952], [6.157, 7.839, 6.321], [0.87, 7.991, 9.786], [7.25, 9.269, 11.649]], "Sb": [[8.535, 9.233, 4.967], [3.035, 8.489, 13.26], [6.399, 1.571, 12.248], [4.864, 2.429, 9.966], [7.907, 4.099, 12.087], [4.857, 10.471, 0.81], [8.19, 8.207, 9.63], [9.871, 10.211, 2.476], [2.828, 9.4, 10.504], [12.299, 11.322, 3.583], [10.607, 4.521, 5.928], [10.755, 7.395, 10.723], [9.818, 11.322, 12.646], [9.69, 10.517, 8.667], [8.788, 12.703, 10.343], [6.316, 11.377, 10.849], [11.655, 10.147, 10.767], [11.614, 13.403, 0.094]], "Se": [[2.711, 9.122, 5.658], [3.345, 0.1, 13.076], [5.998, 11.049, 8.19], [9.579, 13.227, 5.108], [11.854, 5.806, 2.606], [7.517, 0.259, 1.601], [4.584, 7.901, 9.411], [6.171, 4.825, 9.786], [9.148, 2.783, 7.237], [3.0, 11.201, 2.505], [6.566, 11.035, 4.396], [6.491, 1.704, 5.033], [12.863, 4.593, 12.509], [6.579, 3.884, 1.994], [4.877, 6.609, 13.003], [9.872, 3.795, 10.324], [9.795, 3.292, 3.789], [11.435, 0.011, 7.983], [0.977, 11.535, 8.305], [9.934, 3.139, 0.353], [1.178, 3.744, 5.092], [13.15, 5.028, 8.513], [7.631, 7.603, 3.093], [1.241, 1.943, 8.455], [9.817, 7.122, 13.134], [13.434, 11.548, 0.015], [2.025, 6.63, 2.841]], "Si": [[5.022, 13.085, 8.155], [1.552, 6.076, 9.249], [3.006, 1.66, 1.222], [0.719, 5.431, 6.49], [8.744, 1.863, 5.216], [4.514, 6.121, 10.803], [2.224, 13.4, 8.137], [1.196, 8.048, 4.391], [6.217, 1.801, 2.776], [12.889, 12.279, 6.824], [11.267, 3.044, 11.957]]}}, "run_times": ["a learned potential's quench at 0.5 K/ps in LAMMPS, 4 melts to a run, 4 runs (399 to 401 atoms): 5,772 to 7,921 s each on 4 vCPUs (AMD EPYC).", "a learned potential's quench of 6 small cells in LAMMPS (80 atoms): 246 s on 4 vCPUs (AMD EPYC).", "r²SCAN-D3 relaxation, 6 runs (80 to 83 atoms): 152 to 400 s each on 16 vCPUs (Intel Xeon).", "r²SCAN-D3 single point, 6 runs (80 to 83 atoms): 10 to 37 s each on 16 vCPUs (Intel Xeon).", "HSE06 single point, 6 runs (80 to 83 atoms): 38 to 71 s each on 16 vCPUs (Intel Xeon)."]}